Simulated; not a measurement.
{"material": "Fd-3m LiGa(110) on Ia-3d Y₃Al₅O₁₂(110)", "family": "metals on semiconductors and insulators", "design": {"substrate": "Y3Al5O12", "film": "LiGa", "fit": 1}, "method": "Our DFT code. r²SCAN+rVV10 with PAW at 480 eV and a dipole correction, on two stoichiometric slabs that meet at one interface, in vacuum. A metal's slab is about 12 Å thick, and another's about 18 to 22 Å, or less in the densest crystals. The learned potential PET-MAD, with D3, thins the strained film, relaxes each slab's far face, and searches the placings of a few stored endings. It moves a magnetic metal, and some other magnets, only as a whole, and those thin as a usual metal does. For up to three pairs of endings, DFT then relaxes up to 6 Å on each side of the interface, with the rest of the film rigid, and the same atoms of each slab alone. The values are those of the pair with the highest work of separation less the cost of its two cuts, which is the potential's less what the bare slabs gain in DFT. Band edges are the unstrained bulk crystals' in HSE06, plus spin–orbit shifts from r²SCAN in VASP where an element is as heavy as Cu (in a magnet, only with Se, Br, Te or I). They are lined up by the atoms' potentials in each slab's middle, and followed to the interface along any field there. Where a metal's carriers enter r²SCAN's own bands, they are read just behind the relaxed atoms. The crystals were relaxed once beforehand in VASP's r²SCAN+rVV10, and PET-MAD ranked their faces.", "check_against_measurements": {"summary": "The barriers were compared with published measurements on 249 pairs, whatever face was measured and with a pair's two barriers related by its measured gap, and were 0.45 eV off for electrons and 0.53 for holes (root mean square), with the largest misses on wide gaps. Their differences between two substrates under one metal beat predicting none, though for electrons only narrowly without the gaps of over 5 eV, but those between two metals on one substrate didn't: they were 0.44 eV off against 0.38, though 70% of those measured at 0.2 eV or more had the right sign. The works were compared with those of 62 pairs, mostly from liquid drops on ceramics or glass and then raised by 28% (the median by which the solid metals' calculated surface energies exceed their liquids' measured surface tensions), and were 0.76 J/m² too high on average, most of all on nitrides, SiC and diamond, and their differences were worse than predicting none (1.04 against 0.54 J/m²). The dipole is unchecked. Where two metals' barriers were calculated to differ by 0.65 eV or more, the measured difference was typically a third of that, so a ranking of metals is the calculation's, and may not hold in real contacts. The 25 electron barriers that were calculated at 0.6 eV or less, with 1.5 eV or more for holes, were 0.5 eV too low on average. About a fifth of the library was added after this comparison: most of its magnets, ordered alloys and semimetals, every crystal of over 24 atoms, and those with Pr, Nd or a noble gas. Eleven electron barriers with those metals, seven of them Cr's, were then 0.77 eV off, or 0.43 without Cr on BN, which was 2.2 eV too low. Three more were stopped unfinished.", "properties": {"electron barrier": {"bar": "missed, with an error in a change of substrate of 0.63 eV, against a bar of 0.40 and 1.31 for predicting no change", "least_change_taken_as_resolved": "0.65 eV"}, "hole barrier": {"bar": "missed, with an error in a change of substrate of 0.80 eV, against a bar of 0.40 and 1.71 for predicting no change", "least_change_taken_as_resolved": "0.8 eV"}}, "failed": {"a barrier's change between two metals on one substrate": "an error of 0.44 eV, against a bar of 0.40 and 0.38 for predicting no change", "work of separation": "an error in a change of 1.04 J/m², against a bar of 0.45 and 0.54 for predicting no change"}}, "known_limit": "Against measurements of liquid metals on crystals with a gap, this method's works of separation did worse than predicting no change. They are those of ideal, clean faces, and can be many times the measured ones, above all on diamond, SiC and nitrides.", "no_result": "In the learned potential PET-MAD the two crystals' atoms mix at once, so the search found no abrupt interface.", "run_times": ["HSE06 band edges of a bulk crystal in our DFT code (80 atoms): 28 s on 60 vCPUs (AMD EPYC).", "r²SCAN+rVV10 potentials and edges of a bulk crystal in our DFT code (80 atoms): 13 s on 16 vCPUs (AMD EPYC)."]}